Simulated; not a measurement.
{"formula": "LaY3O6", "space_group": "C2", "property": "pair of antisites", "of": {"defect": "La and Y on each other's sites", "charge": 0}, "method": {"name": "r²SCAN supercell, relaxed in a fixed cell", "program": "dft", "known_error": "It wasn't checked against measurement; in our tests larger cells changed it by up to 0.52 eV, and may change it by more where the two atoms aren't neighbours or leave their sites."}, "notes": ["Two nearby atoms of unlike elements, from among La and Y, were exchanged in a supercell of 80 atoms that repeats every 10.8 Å, and all atoms were relaxed in the fixed cell.", "Only the neutral defect was calculated, though in a crystal with a gap a charged one may cost less.", "An element's sites are numbered in the order in which the structure lists them.", "The remaining notes are on the crystal's structure and ground state.", "The gap in r²SCAN is typically 20 to 30% too narrow, by our tests."], "values": {"energy_to_exchange_two_nearby_atoms_eV": -0.1}, "structure": {"cell": {"a": 15.293, "b": 10.789, "c": 10.785, "beta": 134.85}, "sites": [["La", "2a", 0, 0, 0], ["La", "2a", 0, 0.4939, 0], ["La", "4c", 0.03, 0.7764, 0.2831], ["Y", "2b", 0, 0.0609, 0.5], ["Y", "2b", 0, 0.5543, 0.5], ["Y", "4c", 0.0344, 0.2758, 0.7812], ["Y", "4c", 0.2415, 0.2789, 0.7386], ["Y", "4c", 0.2485, 0.5261, 0.9667], ["Y", "4c", 0.2487, 0.0262, 0.5339], ["Y", "4c", 0.2497, 0.2742, 0.249], ["O", "4c", 0.1056, 0.4049, 0.7045], ["O", "4c", 0.114, 0.1517, 0.0087], ["O", "4c", 0.1152, 0.1755, 0.4747], ["O", "4c", 0.1156, 0.9096, 0.5266], ["O", "4c", 0.1232, 0.3699, 0.2684], ["O", "4c", 0.1227, 0.6482, 0.2189], ["O", "4c", 0.123, 0.6698, 0.7568], ["O", "4c", 0.1317, 0.8761, 0.993], ["O", "4c", 0.1519, 0.1361, 0.7811], ["O", "4c", 0.1534, 0.6302, 0.5256], ["O", "4c", 0.1565, 0.4112, 0.0219], ["O", "4c", 0.1591, 0.9171, 0.2917]], "relaxed_in": "r²SCAN", "starting_structure": "a guess, made by putting other elements into another crystal's structure, and relaxing or resizing it with learned potentials"}, "ground_state": {"method": "r²SCAN", "program": "dft", "energy_above_hull_meV_per_atom": 22, "magnetic_order": "none"}, "notes_on_the_results": {"notes": ["The cheapest pair is La1–Y4 (3.68 Å), whose exchange takes −0.10 eV. Since that is below zero, the crystal is lower with some atoms exchanged than in this order.", "The mean distance to the atoms that were nearest to each site goes from 2.41 to 2.29 Å with Y on La1's site (6 O) and from 2.30 to 2.42 Å with La on Y4's site (6 O).", "The crystal's gap in r²SCAN is 4.17 eV, and the swap leaves no level deep in it, and no free electrons or holes.", "A learned potential (PET-OMat) gave DFT its first guesses, and found no other low minimum by pushing the atoms around this pair, leaving aside any in which it goes back. Also relaxed: La1–Y7 (4.01 Å), at the same energy; La1–Y5 (3.61 Å), 0.04 eV higher; La2–Y4 (4.16 Å), 0.05 eV higher; La3–Y4 (4.17 Å), 0.05 eV higher; La2–Y7 (3.60 Å), 0.06 eV higher; La3–Y7 (4.04 Å), 0.06 eV higher; La2–Y5 (4.08 Å), 0.06 eV higher; La1–Y6 (4.10 Å), 0.06 eV higher; La3–Y4 (3.66 Å), 0.06 eV higher; La3–Y7 (3.58 Å), 0.07 eV higher; La3–Y5 (4.09 Å), 0.07 eV higher; La3–Y5 (4.06 Å), 0.07 eV higher; and 15 more."]}, "run_times": {"this_property": ["The learned potential PET-OMat, relaxations of a supercell with an antisite pair (80 atoms, 28 defect positions): 69 s on 16 vCPUs (AMD EPYC).", "r²SCAN relaxation in a fixed cell, 27 runs (80 atoms, 4 k-points): from 13 s (4 steps) to 44 s (5 steps) on 16 vCPUs, summing to 12 min.", "r²SCAN single point, 75 runs: from 15 s (40 atoms, 32 k-points) to 71 s (80 atoms, 16 k-points) on 16 vCPUs, summing to 51 min.", "r²SCAN single point (40 atoms, 2×2×2 k-mesh): 21 s on 4 vCPUs (Intel Xeon).", "Together these used 17 vCPU-hours.", "Its runs, timed or not, include those on the perfect crystal."]}}